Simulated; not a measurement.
{"subject": "Segregation of Bi to the Σ9 (111)/(-1-15)[1-10] asymmetric tilt boundary of Cu (fcc)", "series": ["Guests at the Σ9 (111)/(-1-15)[1-10] asymmetric tilt boundary of Cu (fcc), in which the guest changes", "Bi at the grain boundaries of Cu (fcc), in which the boundary changes", "Bi at the Σ9 (111)/(-1-15)[1-10] asymmetric tilt boundary of fcc metals, in which the host changes"], "method": "Plane-wave PAW r²SCAN, at a cutoff of 450 eV, with no spin–orbit coupling, zero-point energy or entropy. The periodic cell has 216 sites and one guest for every 1.00 nm² of the boundary, 7.6 Å from its images. Its size is fixed, and its second boundary, whose atoms are held, is 13.3 Å away. The learned potential PET-MAD proposed forms at the boundary from 36 starts. r²SCAN relaxed 7 of those forms, mostly the likeliest to be lowest. The perfect crystal, in a cell of 108 sites, was searched likewise. The starts had the guest both on sites and in holes, and an atom that it replaces goes to the perfect crystal. A guest beside a vacancy wasn't tried, and a large one may lie lower there. Relaxations ran to 0.015 eV/Å, looser than the program's default, on 3 k-points with a Gaussian smearing of 0.25 eV. Each energy is a single point on 24 k-points, at a smearing of 0.15 eV, with a search for lower electronic states, extrapolated to no smearing. In those the program solves a few k-points and interpolates to the rest, which isn't its default, and the search's trials take a coarser mesh. The other cells' meshes are about as dense. The other methods are such single points on r²SCAN's lowest structures, scaled to their own volume of Cu: PBEsol (360 eV, lengths × 0.9964) and RPBE (360 eV, lengths × 1.0269). Neighbours are an element's atoms up to 1.25 times as far as its nearest. A segregation energy is a form's energy less that of the guest's lowest form in the perfect crystal, so a negative one means that the boundary binds it. Whether the guest would dissolve or precipitate isn't tested.", "known_errors": "In our tests on 14 cases in metals, twice the area moved the lowest segregation energy by 0.04 eV on average (6% of the mean size, and at most 0.20 eV), and the change in the work of separation by 0.05 eV on average (5% of the mean size, and at most 0.39 eV). Harder searches on other potentials found a form over 0.05 eV lower, in the bulk or at the boundary, in none of 40 random cases, and on the faces in 1 of 40.", "lab_check": "This sort missed its lab check, of segregation energies in metals. Differences between guests' enthalpies in one metal were off by 0.43 eV, or 139% of their measured size. The median of three of our higher-energy boundaries stood for a polycrystal. Ours is the lowest site's energy at 0 K, while a measurement is made hot, and averages over many sites.", "clean_boundary": {"method": "r²SCAN", "crystal": "fcc", "sigma": 9, "disorientation_deg": 38.94, "energy_J_m2": 0.731, "excess_volume_A": 0.14, "work_of_separation_J_m2": 2.71, "roomiest_hole_radius_A": 1.91, "roomiest_hole_radius_in_the_bulk_A": 1.79, "repeat_in_coincidence_cells": 2, "found_by": "A search of 11,649 trials on interatomic potentials, ranked by the learned PET-MAD, varied the grains' slide, the boundary's number of atoms and its repeat, at the crystal's composition. r²SCAN relaxed the lowest candidates, and this is the lowest of those that ended soundly, or the simplest that ties with it. Another form lies within 3% of its energy. A candidate whose thin grains transformed to their middles fell lower, so this form is metastable in this cell."}, "in_the_perfect_crystal": [{"form": "in place of Cu", "r²SCAN": {"site_without_the_guest": {"neighbours": "12 Cu at a mean 2.53 Å", "Voronoi_volume_A3": 11.4}, "guest_to_neighbours_A": {"Cu": [2.67, 2.67, 2.67, 2.67, 2.67, 2.67, 2.67, 2.67, 2.67, 2.67, 2.67, 2.67]}, "guest_Voronoi_volume_A3": 13.4, "largest_move_of_the_host_A": 0.14, "guest_Bader_charge_e": 0.14}}], "at_the_boundary": [{"form": "in place of Cu, 1.1 Å from the plane (the roomiest site)", "such_places_per_nm2": 3.01, "r²SCAN": {"site_without_the_guest": {"neighbours": "13 Cu at a mean 2.64 Å", "Voronoi_volume_A3": 12.6}, "guest_to_neighbours_A": {"Cu": [2.62, 2.62, 2.68, 2.68, 2.75, 2.75, 2.75, 2.75, 2.92, 2.92, 2.92, 2.92, 3.0, 3.12]}, "guest_Voronoi_volume_A3": 14.7, "largest_move_of_the_host_A": 0.27, "guest_Bader_charge_e": 0.12, "segregation_energy_eV": -1.01}}, {"form": "in place of Cu, 1.0 Å from the plane", "such_places_per_nm2": 3.01, "r²SCAN": {"site_without_the_guest": {"neighbours": "13 Cu at a mean 2.64 Å", "Voronoi_volume_A3": 12.4}, "guest_to_neighbours_A": {"Cu": [2.62, 2.62, 2.63, 2.64, 2.69, 2.69, 2.75, 2.75, 2.93, 2.93, 2.93, 2.93, 3.04, 3.09]}, "guest_Voronoi_volume_A3": 14.5, "largest_move_of_the_host_A": 0.27, "guest_Bader_charge_e": 0.14, "segregation_energy_eV": -0.77}}, {"form": "in place of Cu, 1.2 Å from the plane", "such_places_per_nm2": 3.01, "r²SCAN": {"site_without_the_guest": {"neighbours": "13 Cu at a mean 2.63 Å", "Voronoi_volume_A3": 12.3}, "guest_to_neighbours_A": {"Cu": [2.57, 2.63, 2.64, 2.64, 2.65, 2.77, 2.78, 2.85, 2.86, 2.89, 2.95, 2.96, 2.97]}, "guest_Voronoi_volume_A3": 14.6, "largest_move_of_the_host_A": 0.27, "guest_Bader_charge_e": 0.18, "segregation_energy_eV": -0.71}}, {"form": "in place of Cu, 1.4 Å from the plane", "such_places_per_nm2": 3.01, "r²SCAN": {"site_without_the_guest": {"neighbours": "12 Cu at a mean 2.59 Å", "Voronoi_volume_A3": 12.1}, "guest_to_neighbours_A": {"Cu": [2.57, 2.63, 2.63, 2.65, 2.65, 2.75, 2.76, 2.86, 2.86, 2.92, 2.92, 2.92, 2.97]}, "guest_Voronoi_volume_A3": 14.6, "largest_move_of_the_host_A": 0.37, "guest_Bader_charge_e": 0.18, "segregation_energy_eV": -0.69}}, {"form": "in place of Cu, 0.7 Å from the plane", "such_places_per_nm2": 3.01, "r²SCAN": {"site_without_the_guest": {"neighbours": "11 Cu at a mean 2.52 Å", "Voronoi_volume_A3": 11.8}, "guest_to_neighbours_A": {"Cu": [2.57, 2.6, 2.64, 2.64, 2.73, 2.73, 2.73, 2.74, 2.78, 2.8, 2.81]}, "guest_Voronoi_volume_A3": 14.7, "largest_move_of_the_host_A": 0.41, "guest_Bader_charge_e": 0.16, "segregation_energy_eV": -0.62}}, {"form": "in place of Cu, 1.6 Å from the plane", "such_places_per_nm2": 3.01, "r²SCAN": {"site_without_the_guest": {"neighbours": "11 Cu at a mean 2.52 Å", "Voronoi_volume_A3": 11.8}, "guest_to_neighbours_A": {"Cu": [2.56, 2.63, 2.63, 2.64, 2.64, 2.76, 2.77, 2.8, 2.8, 2.8, 2.85]}, "guest_Voronoi_volume_A3": 14.8, "largest_move_of_the_host_A": 0.61, "guest_Bader_charge_e": 0.16, "segregation_energy_eV": -0.62}}, {"form": "in place of Cu, 0.4 Å from the plane (the tightest site)", "such_places_per_nm2": 3.01, "r²SCAN": {"site_without_the_guest": {"neighbours": "11 Cu at a mean 2.47 Å", "Voronoi_volume_A3": 11.0}, "guest_to_neighbours_A": {"Cu": [2.57, 2.57, 2.59, 2.59, 2.61, 2.61, 2.62, 2.63, 2.65, 2.73, 2.73]}, "guest_Voronoi_volume_A3": 13.2, "largest_move_of_the_host_A": 0.22, "guest_Bader_charge_e": 0.1, "segregation_energy_eV": 0.24}}], "lowest_form": {"segregation_energy_eV": {"r²SCAN": -1.01, "PBEsol": -1.02, "RPBE": -0.87}, "agreement": "The methods agree on the sign. In r²SCAN, PBEsol and RPBE the boundary binds the guest. They span 0.15 eV, or 15% of the largest."}, "cohesion": {"method": "The cell is parted at the weakest cut that was found for the clean boundary (others may be as weak) by 13 Å of vacuum, with a dipole correction, and relaxed. The change in the work of separation is the guest's energy on the faces less that in its lowest form at the boundary (Rice and Wang's measure), so a positive one strengthens it and a negative one embrittles it. This is ideal brittle parting, with no plasticity, and it matters only as far as the guest gathers there. r²SCAN relaxed 4 of the potential's forms on the faces.", "lab_check": "This sort passed its lab check, of the sign of a guest's effect on cohesion in metals. Most of those measurements are loose, and the size of the change is unchecked.", "with_the_guest_in_its_lowest_form_on_or_just_under_either_face": {"form": "in place of Cu, 0.7 Å beyond the outermost plane of a face", "r²SCAN": {"site_without_the_guest": {"neighbours": "7 Cu at a mean 2.49 Å"}, "guest_off_that_site_A": 0.69, "guest_to_neighbours_A": {"Cu": [2.67, 2.67, 2.82, 2.84, 2.84, 2.94, 2.94]}, "largest_move_of_the_host_A": 0.08, "guest_Bader_charge_e": 0.05, "change_in_work_function_eV": -0.06, "segregation_energy_eV": -3.1}, "change_in_work_of_separation_eV_per_guest": {"r²SCAN": -2.09, "PBEsol": -1.92, "RPBE": -1.61}, "at_this_coverage": {"r²SCAN": {"J_m2": -0.34, "percent_of_the_clean_work": -12.4}}, "agreement": "The methods agree on the sign. In r²SCAN, PBEsol and RPBE it lowers the work of separation of the boundary. They span 0.48 eV, or 23% of the largest."}, "with_the_guest_left_where_that_cut_finds_it": {"form": "in place of Cu, 1.0 Å beyond the outermost plane of a face", "r²SCAN": {"site_without_the_guest": {"neighbours": "9 Cu at a mean 2.52 Å"}, "guest_off_that_site_A": 1.01, "guest_to_neighbours_A": {"Cu": [2.74, 2.74, 2.76, 2.76, 2.76, 2.77, 3.33, 3.33, 3.34]}, "largest_move_of_the_host_A": 0.08, "guest_Bader_charge_e": 0.08, "change_in_work_function_eV": -0.21, "segregation_energy_eV": -2.76}, "change_in_work_of_separation_eV_per_guest": {"r²SCAN": -1.75, "PBEsol": -1.58, "RPBE": -1.35}, "at_this_coverage": {"r²SCAN": {"J_m2": -0.28, "percent_of_the_clean_work": -10.4}}, "agreement": "The methods agree on the sign. In r²SCAN, PBEsol and RPBE it lowers the work of this parting, which isn't the easiest. They span 0.40 eV, or 23% of the largest."}}, "structure": {"about": "The lowest form at the boundary, relaxed in r²SCAN, in Å, from the guest outwards. The boundary is normal to z.", "cell": [[7.585, 0.0, 0.0], [0.0, 13.138, 0.0], [0.0, 6.147, 25.054]], "atoms": "Bi 0.00 0.00 0.00; Cu 2.62 -0.06 -0.07; Cu -2.62 -0.04 -0.03; Cu 1.31 2.24 -0.66; Cu -1.32 2.24 -0.66; Cu -1.31 -2.36 -0.50; Cu 1.31 -2.36 -0.50; Cu 1.32 -1.55 1.85; Cu -1.32 -1.55 1.85; Cu 1.28 0.92 2.46; Cu -1.29 0.63 -2.55; Cu -1.29 0.92 2.45; Cu 1.29 0.63 -2.55; Cu 0.00 -1.58 -2.56; Cu -0.01 2.80 1.36; Cu -2.53 -1.55 -2.52; Cu 2.53 -1.55 -2.51; Cu 0.00 2.86 -2.65; Cu 0.00 -0.75 3.85; Cu 2.52 2.78 1.36; Cu -2.54 2.78 1.36; Cu 3.79 2.13 -0.60; Cu 0.00 4.40 -0.58; Cu 1.26 -4.02 1.41; Cu -1.27 -4.03 1.41; Cu 3.79 -1.50 1.78; Cu -3.79 -2.29 -0.50; Cu 0.00 -4.47 -0.61; Cu 3.79 0.88 2.31; Cu 0.00 -3.15 3.28; Cu -3.79 0.59 -2.45; Cu 2.54 2.86 -2.64; Cu -2.55 2.86 -2.64; Cu 2.54 -0.75 3.86; Cu -2.55 -0.75 3.86; Cu -1.27 -3.75 -2.61; Cu 1.27 -3.75 -2.61; Cu 0.00 1.34 -4.61; Cu -0.01 1.61 4.55; Cu 1.26 -0.85 -4.59; Cu -1.27 -0.85 -4.59; Cu 1.25 3.34 3.36; Cu -1.28 3.34 3.36; Cu 2.54 4.38 -0.58; Cu -2.54 4.39 -0.58; Cu -2.54 -4.48 -0.61; Cu 2.54 -4.48 -0.61; Cu 2.54 -3.16 3.28; Cu -2.54 -3.16 3.29; Cu 1.26 4.98 1.51; Cu -1.28 4.98 1.52; Cu 2.53 1.34 -4.60; Cu -2.54 1.34 -4.60; Cu 2.53 1.61 4.54; Cu -2.55 1.61 4.54; Cu -0.01 -3.04 -4.64; Cu 3.79 -4.00 1.40; Cu 1.26 5.04 -2.61; Cu -1.27 5.04 -2.61; Cu -3.79 -3.74 -2.61; Cu 1.26 -2.45 5.27; Cu -1.27 -2.45 5.27; Cu 3.79 -0.84 -4.57; Cu 1.26 3.56 -4.67; Cu -1.27 3.56 -4.66; Cu 1.26 -0.05 5.92; Cu 3.78 3.33 3.36; Cu -1.28 -0.05 5.92; Cu 2.52 -3.03 -4.62; Cu -2.53 -3.03 -4.62; Cu 0.00 -6.04 2.08; Cu 3.78 4.98 1.52; Cu 0.00 -5.97 -2.56; Cu -0.01 -0.13 -6.66; Cu -1.26 -6.57 -0.34; Cu 1.27 -6.57 -0.34; Cu 1.26 -5.01 4.28; Cu -1.27 -5.01 4.28; Cu -0.01 4.13 5.34; Cu 3.79 5.05 -2.61; Cu 2.53 -6.03 2.08; Cu -2.54 -6.03 2.08; Cu 3.79 -2.45 5.28; Cu 2.53 -5.96 -2.56; Cu -2.53 -5.96 -2.56; Cu 3.79 3.57 -4.67; Cu 1.26 5.74 3.83; Cu -1.27 5.74 3.83; Cu 3.78 -0.05 5.93; Cu 1.26 2.06 -6.66; Cu -1.27 2.06 -6.66; Cu 1.26 -5.23 -4.64; Cu 1.25 2.39 6.57; Cu -1.27 -5.23 -4.64; Cu -1.28 2.39 6.57; Cu 2.52 -0.13 -6.65; Cu -2.54 -0.13 -6.65; Cu 1.25 -2.32 -6.65; Cu -1.27 -2.32 -6.65; Cu 2.52 4.13 5.33; Cu -2.54 4.12 5.33; Cu -0.01 -1.71 7.30; Cu -3.79 -6.58 -0.34; Cu 3.78 -5.02 4.29; Cu -0.01 -4.24 6.41; Cu 3.79 5.73 3.83; Cu 2.52 -1.71 7.31; Cu -2.54 -1.71 7.31; Cu 3.78 2.06 -6.66; Cu 3.79 -5.22 -4.64; Cu 3.78 2.39 6.57; Cu -0.01 4.26 -6.71; Cu -0.01 0.72 7.95; Cu 3.78 -2.32 -6.65; Cu 2.51 -4.24 6.41; Cu -0.01 -4.51 -6.71; Cu -2.54 -4.24 6.41; Cu 2.52 4.27 -6.71; Cu -2.54 4.27 -6.71; Cu 2.51 0.72 7.95; Cu -2.54 0.72 7.95; Cu 2.52 -4.51 -6.71; Cu -2.54 -4.51 -6.71; Cu -0.01 -7.40 -4.68; Cu -0.01 6.53 5.86; Cu -0.02 -1.62 -8.67; Cu 1.25 0.60 -8.72; Cu -1.28 0.60 -8.72; Cu 1.25 4.88 7.39; Cu -1.27 4.88 7.39; Cu 2.52 -7.39 -4.68; Cu -2.53 -7.39 -4.68; Cu 2.52 6.52 5.86; Cu -2.54 6.52 5.86; Cu -0.01 2.75 -8.71; Cu -0.02 3.12 8.59; Cu 2.51 -1.62 -8.67; Cu -2.54 -1.62 -8.66; Cu 1.25 -3.49 8.45; Cu -1.28 -3.49 8.45; Cu 2.51 2.75 -8.71; Cu 2.51 3.12 8.59; Cu -2.54 2.75 -8.71; Cu 1.25 -0.91 9.36; Cu -2.54 3.12 8.59; Cu -1.28 -0.91 9.36; Cu 3.78 0.60 -8.72; Cu 1.25 -6.67 -6.76; Cu -1.27 -6.67 -6.76; Cu 1.25 -3.80 -8.75; Cu 3.78 4.88 7.38; Cu -1.28 -3.80 -8.75; Cu 3.78 -3.49 8.45; Cu 3.78 -0.91 9.36; Cu 1.25 1.43 10.02; Cu -1.28 1.43 10.02; Cu 3.78 -6.66 -6.76; Cu 3.78 -3.80 -8.75; Cu -0.02 -5.93 -8.89; Cu -0.01 -2.70 10.40; Cu 1.24 -0.92 -10.66; Cu -1.28 -0.92 -10.66; Cu 3.77 1.43 10.02; Cu 1.25 7.25 7.93; Cu -1.28 7.25 7.93; Cu -0.02 1.20 -10.89; Cu 2.51 -5.93 -8.88; Cu -2.54 -5.93 -8.88; Cu 2.51 -2.70 10.40; Cu -2.54 -2.70 10.40; Cu -0.01 5.66 9.52; Cu -0.02 -3.10 -10.75; Cu 2.51 1.20 -10.89; Cu -2.55 1.20 -10.89; Cu 1.25 3.82 10.56; Cu -1.28 3.82 10.56; Cu 1.24 3.41 -10.72; Cu -1.28 3.41 -10.72; Cu 3.77 -0.92 -10.66; Cu 2.51 5.66 9.52; Cu -2.54 5.66 9.52; Cu 3.78 7.25 7.93; Cu 2.51 -3.10 -10.75; Cu -2.55 -3.10 -10.75; Cu -0.02 -0.17 11.56; Cu 2.51 -0.17 11.56; Cu -2.55 -0.17 11.56; Cu 3.77 3.82 10.56; Cu 3.77 3.41 -10.72; Cu 1.25 -8.16 -8.75; Cu -1.28 -8.16 -8.75; Cu -0.02 2.21 12.05; Cu 1.24 -5.29 -11.19; Cu -1.28 -5.29 -11.19; Cu 2.51 2.21 12.05; Cu -2.55 2.21 12.05; Cu 3.78 -8.16 -8.75; Cu 1.24 -2.12 12.37; Cu -1.28 -2.12 12.37; Cu -0.02 8.04 9.96; Cu 3.77 -5.29 -11.19; Cu 2.51 8.04 9.96; Cu -2.55 8.04 9.96; Cu -0.02 -7.45 -10.78; Cu 3.77 -2.12 12.37; Cu -0.02 4.71 12.40; Cu 2.51 -7.45 -10.78; Cu -2.55 -7.45 -10.78; Cu 2.51 4.71 12.40; Cu -2.55 4.71 12.40; Cu 1.24 6.72 11.73; Cu -1.28 6.72 11.73; Cu 3.77 6.72 11.73; Cu -0.02 8.85 12.26; Cu 2.51 8.85 12.26; Cu -2.55 8.85 12.26"}, "run_times": ["relaxations with the learned potential PET-MAD, which propose the guest's sites, 3 runs (108 to 216 atoms): 131 to 584 s each on 16 vCPUs (AMD EPYC).", "r²SCAN relaxation, 4 runs (108 to 109 atoms): 86 to 332 s each on 8 vCPUs (AMD EPYC).", "r²SCAN single point, with a search for lower electronic states, in the DFT code, 2 runs (108 atoms): 354 to 361 s each on 16 vCPUs (AMD EPYC).", "PBEsol stresses of the perfect crystal, for its lattice, in the DFT code (1 atoms): 4 s on 16 vCPUs (AMD EPYC).", "PBEsol single point, with a search for lower electronic states, in the DFT code, 2 runs (108 atoms): 314 to 319 s each on 8 vCPUs (AMD EPYC).", "RPBE stresses of the perfect crystal, for its lattice, in the DFT code (1 atoms): 5 s on 16 vCPUs (AMD EPYC).", "RPBE single point, with a search for lower electronic states, in the DFT code, 2 runs (108 atoms): 337 to 466 s each on 8 vCPUs (AMD EPYC).", "r²SCAN relaxation (216 atoms): 10 s on one H200.", "r²SCAN relaxation, 12 runs (216 to 217 atoms): 143 to 715 s each on 16 vCPUs (AMD EPYC, AMD EPYC 9755, Intel Xeon, Intel Xeon 6975P-C, Intel Xeon Platinum 8488C).", "r²SCAN relaxation, 3 runs (216 atoms): 11 to 17 s each on one H100.", "r²SCAN single point, with a search for lower electronic states, in the DFT code, 2 runs (216 atoms): 71 to 88 s each on one H200.", "r²SCAN single point, with a search for lower electronic states, in the DFT code, 10 runs (216 atoms): 74 to 100 s each on one H100.", "PBEsol single point, with a search for lower electronic states, in the DFT code, 2 runs (216 atoms): 28 to 36 s each on one H100.", "PBEsol single point, with a search for lower electronic states, in the DFT code (216 atoms): 782 s on 16 vCPUs (AMD EPYC).", "RPBE single point, with a search for lower electronic states, in the DFT code, 3 runs (216 atoms): 29 to 36 s each on one H100.", "RPBE single point, with a search for lower electronic states, in the DFT code, 2 runs (216 atoms): 25 to 34 s each on one H200.", "PBEsol single point, with a search for lower electronic states, in the DFT code (216 atoms): 534 s on 32 vCPUs (Intel Xeon 6975P-C).", "PBEsol single point, with a search for lower electronic states, in the DFT code (216 atoms): 34 s on one H200."]}